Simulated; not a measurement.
{"material": "C2/m GaTe(20-1) on P-3m1 CaCd₂Sb₂(0001)", "family": "junctions of semiconductors and insulators", "design": {"substrate": "CaCd2Sb2", "film": "GaTe", "fit": 1}, "method": "One abrupt interface between two stoichiometric slabs in vacuum, at 0 K, with the film strained to the substrate. Indices are on the axes of each space group's standard setting. Each crystal was relaxed beforehand in r²SCAN+rVV10 in VASP. The learned potential PET-MAD ranked its faces and endings, and with D3 chose the arrangement, and but for magnetic metals and some other magnets set the film's thinning and inner displacements and each slab's far face, which DFT holds as they are. r²SCAN+rVV10 in our DFT code (PAW, 480 eV, dipole correction) relaxed up to 6 Å on each side of the interface, and the same atoms of each slab alone, for up to three pairs of endings. The values are those of the pair with the highest work of separation less the cost of its two cuts, which is the potential's less what the bare slabs gain in DFT. Band edges are those of the unstrained bulk crystals in HSE06, plus any spin–orbit shift from r²SCAN in VASP, lined up by the atoms' potentials in each slab's middle, and followed to the interface along any field there.", "check_against_measurements": {"summary": "The valence offsets were compared with published measurements on 103 pairs, whatever face was measured, and the conduction offsets on 40, many of them derived from measured gaps. They were 0.91 and 0.93 eV off (root mean square). Half of the valence offsets were within 0.38 eV, but 19 missed by over 1 eV, and the worst by 3.9 eV. Sorted afterwards, those with a face that is said to be made neutral by a partly filled plane, or with a warning of a field, did no better than predicting no change, and those with a gap of over 6 eV were about 1.2 eV off. The work and the dipole are unchecked. About a fifth of the library was added after this comparison: most of its magnets, ordered alloys and semimetals, every crystal of over 24 atoms, and those with Pr, Nd or a noble gas.", "properties": {"valence offset": {"bar": "missed, with a mean error in a change of 0.92 eV, against a bar of 0.35 and 1.76 for predicting no change", "least_change_taken_as_resolved": "0.95 eV"}, "conduction offset": {"bar": "missed, with a mean error in a change of 0.70 eV, against a bar of 0.35 and 1.42 for predicting no change", "least_change_taken_as_resolved": "0.95 eV"}}}, "known_limit": "Our DFT code often warns that a k-mesh, which is shifted off Γ, lacks the crystal's symmetry. For 107 bulk crystals with that warning, the HSE06 gaps were within 0.1 eV of VASP's. Its effect on the slabs is untested.", "warnings": ["Nothing tests how far the two crystals would react in time, or whether this interface could be grown. Other faces, endings or oxygen contents can give very different values."], "substrate": {"formula": "CaCd2Sb2", "space_group": "P-3m1", "lattice_lengths_A": [4.666, 4.666, 7.579], "face": "(0001)", "cells_in_the_ending": 1, "outer_planes_before_relaxing": "Cd, Sb at 1.0 Å, Ca at 2.8 Å", "on_the_relaxed_bare_face": "each element's outermost atom lies at a depth of 0.0 Å for Cd, 0.6 Å for Sb and 2.5 Å for Ca", "hse06_gap_eV": 0.58, "r2scan_rvv10_gap_without_spin_orbit_coupling_eV": 0.54, "spin_orbit_coupling_included": true, "bare_ionisation_energy_eV": 4.0, "bare_electron_affinity_eV": 3.42}, "film": {"formula": "GaTe", "space_group": "C2/m", "lattice_lengths_A": [17.613, 4.071, 10.493], "face": "(20-1)", "cells_in_the_ending": 1, "outer_planes_before_relaxing": "Te, Te₂ at 0.8 Å, Ga₂ at 1.5 Å, Ga at 2.4 Å", "on_the_relaxed_bare_face": "each element's outermost atom lies at a depth of 0.0 Å for Te and 1.3 Å for Ga", "note": "The lattice lengths are the unstrained crystal's, and the bare levels the strained film's.", "hse06_gap_eV": 1.65, "r2scan_rvv10_gap_without_spin_orbit_coupling_eV": 1.33, "spin_orbit_coupling_included": true, "bare_ionisation_energy_eV": 5.1, "bare_electron_affinity_eV": 3.45}, "fit": "3 cells of GaTe(20-1) on 8 of CaCd₂Sb₂(0001), with [1-12] along [5-4-10], in 150.8 Å² and 228 atoms; the film is strained by +3.8% and +0.5% in the plane and −2.1% along its normal", "values": {"valence_offset_eV": -1.41, "conduction_offset_eV": -0.34, "work_of_separation_J_per_m2": 0.29, "shortest_distance_across_A": 3.05, "interface_dipole_eV": -0.31, "alignment": "staggered (type II), with the lower conduction edge in GaTe and the higher valence edge in CaCd₂Sb₂"}, "standard_errors": {}, "definitions": {"valence_offset_eV": "The film's valence edge less the substrate's.", "conduction_offset_eV": "The film's conduction edge less the substrate's.", "work_of_separation_J_per_m2": "The energy to part the interface into two relaxed slabs, with the film still strained.", "shortest_distance_across_A": "The shortest distance between an atom of the substrate and one of the film.", "interface_dipole_eV": "How far joining raises the film's levels against the substrate's, from where a common vacuum level puts them."}, "search": ["the learned potential PET-MAD, with D3's dispersion, relaxed 32 placings, and has a work of separation of 0.29 J/m² for this one", "CaCd₂Sb₂ ends, before relaxing and in one cell of its face, in Cd, Sb at 1.0 Å, Ca at 2.8 Å", "GaTe ends, before relaxing and in one cell of its face, in Te, Te₂ at 0.8 Å, Ga₂ at 1.5 Å, Ga at 2.4 Å"], "other_endings": [], "bonding": "shortest distance across 3.05 Å (Te–Cd, the film's atom first); contacts within 1.17 times their covalent radii and 0.7 Å of both atoms' shortest: Te–Cd 1.3 per nm² at 3.05–3.25 Å", "structure": {"cell_A": [[-2.333, 12.122, 0.0], [-11.664, -4.041, 0.0], [0.0, 0.0, 56.0]], "symbols": "Cd Sb Ca Sb Cd Cd Sb Ca Sb Cd Cd Sb Ca Sb Cd Cd Sb Ca Sb Cd Cd Sb Ca Sb Cd Cd Sb Ca Sb Cd Cd Sb Ca Sb Cd Cd Sb Ca Sb Cd Cd Sb Ca Sb Cd Cd Sb Ca Sb Cd Cd Sb Ca Sb Cd Cd Sb Ca Sb Cd Cd Sb Ca Sb Cd Cd Sb Ca Sb Cd Cd Sb Ca Sb Cd Cd Sb Ca Sb Cd Cd Sb Ca Sb Cd Cd Sb Ca Sb Cd Cd Sb Ca Sb Cd Cd Sb Ca Sb Cd Cd Sb Ca Sb Cd Cd Sb Ca Sb Cd Cd Sb Ca Sb Cd Cd Sb Ca Sb Cd Te Te Te Ga Ga Ga Ga Ga Ga Te Te Te Te Te Te Ga Ga Ga Ga Ga Ga Te Te Te Te Te Te Ga Ga Ga Ga Ga Ga Te Te Te Te Te Te Ga Ga Ga Ga Ga Ga Te Te Te Te Te Te Ga Ga Ga Ga Ga Ga Te Te Te Te Te Te Ga Ga Ga Ga Ga Ga Te Te Te Te Te Te Ga Ga Ga Ga Ga Ga Te Te Te Te Te Te Ga Ga Ga Ga Ga Ga Te Te Te Te Te Te Ga Ga Ga Ga Ga Ga Te Te Te", "substrate_atoms": 120, "positions_from_the_learned_potential_A": [[-7.0, 1.35, 6.52], [-9.33, 2.7, 7.07], [-9.33, 0.0, 9.03], [-7.0, 1.35, 10.8], [-9.33, 2.69, 11.82], [-7.0, 1.35, 13.78], [-9.33, 2.69, 14.79], [-9.33, 0.0, 16.59], [-7.0, 1.35, 18.38], [-9.33, 2.69, 19.39], [-7.0, 1.35, 21.36], [-9.34, 2.7, 22.34], [-9.35, -0.02, 24.1], [-7.02, 1.3, 25.85], [-9.31, 2.64, 26.67], [-9.33, 5.39, 6.52], [-11.67, 6.74, 7.07], [-11.66, 4.04, 9.03], [-9.33, 5.39, 10.8], [-11.66, 6.73, 11.82], [-9.33, 5.39, 13.78], [-11.66, 6.73, 14.79], [-11.66, 4.04, 16.59], [-9.33, 5.39, 18.38], [-11.66, 6.73, 19.39], [-9.33, 5.39, 21.36], [-11.66, 6.74, 22.36], [-11.68, 4.07, 24.15], [-9.35, 5.38, 26.09], [-11.68, 6.77, 26.74], [-2.33, 1.35, 6.52], [-4.67, 2.7, 7.07], [-4.67, 0.0, 9.03], [-2.33, 1.35, 10.8], [-4.67, 2.69, 11.82], [-2.33, 1.35, 13.78], [-4.67, 2.69, 14.79], [-4.67, 0.0, 16.59], [-2.33, 1.35, 18.38], [-4.67, 2.69, 19.39], [-2.33, 1.35, 21.36], [-4.67, 2.69, 22.34], [-4.65, -0.04, 24.11], [-2.37, 1.29, 25.95], [-4.7, 2.65, 26.68], [-4.67, 5.39, 6.52], [-7.0, 6.74, 7.07], [-7.0, 4.04, 9.03], [-4.67, 5.39, 10.8], [-7.0, 6.73, 11.82], [-4.67, 5.39, 13.78], [-7.0, 6.73, 14.79], [-7.0, 4.04, 16.59], [-4.67, 5.39, 18.38], [-7.0, 6.73, 19.39], [-4.67, 5.39, 21.36], [-7.0, 6.74, 22.36], [-6.99, 4.05, 24.14], [-4.65, 5.37, 26.08], [-6.99, 6.73, 26.69], [-7.0, 9.43, 6.52], [-7.0, -1.34, 7.07], [-9.33, 8.08, 9.03], [-7.0, 9.43, 10.8], [-7.0, -1.35, 11.82], [-7.0, 9.43, 13.78], [-7.0, -1.35, 14.79], [-9.33, 8.08, 16.59], [-7.0, 9.43, 18.38], [-7.0, -1.35, 19.39], [-7.0, 9.43, 21.36], [-7.0, -1.35, 22.34], [-9.33, 8.1, 24.18], [-6.94, 9.45, 26.11], [-6.96, -1.35, 26.76], [-9.33, -2.69, 6.52], [-11.67, -1.34, 7.07], [-11.66, -4.04, 9.03], [-9.33, -2.69, 10.8], [-11.66, -1.35, 11.82], [-9.33, -2.69, 13.78], [-11.66, -1.35, 14.79], [0.0, 0.0, 16.59], [-9.33, -2.69, 18.38], [-11.66, -1.35, 19.39], [-9.33, -2.69, 21.36], [-11.68, -1.35, 22.34], [-2.34, 12.11, 24.16], [-9.34, -2.64, 26.09], [-11.74, -1.33, 26.67], [-11.67, 1.35, 6.52], [-2.34, 6.74, 7.07], [-2.33, 4.04, 9.03], [-11.66, 1.35, 10.8], [-2.33, 6.73, 11.82], [-11.66, 1.35, 13.78], [-2.33, 6.73, 14.79], [-2.33, 4.04, 16.59], [-11.66, 1.35, 18.38], [-2.33, 6.73, 19.39], [-11.66, 1.35, 21.36], [-2.34, 6.74, 22.35], [-2.36, 4.03, 24.13], [-11.69, 1.37, 25.96], [-2.32, 6.77, 26.72], [-2.33, 9.43, 6.52], [-4.67, 10.78, 7.07], [-4.67, 8.08, 9.03], [-2.33, 9.43, 10.8], [-4.67, 10.78, 11.82], [-2.33, 9.43, 13.78], [-4.67, 10.78, 14.79], [-4.67, 8.08, 16.59], [-2.33, 9.43, 18.38], [-4.67, 10.78, 19.39], [-2.33, 9.43, 21.36], [-4.66, 10.77, 22.34], [-4.65, 8.1, 24.17], [-2.37, 9.47, 26.14], [-4.66, 10.82, 26.99], [-2.91, 6.95, 49.48], [-2.24, 11.14, 48.76], [-11.36, 0.08, 48.68], [-13.01, 4.64, 48.17], [-2.15, 4.91, 47.91], [-12.2, 8.42, 47.16], [-10.72, -1.47, 46.53], [-13.02, 4.73, 45.76], [-2.16, 5.02, 45.5], [-3.82, 9.57, 45.01], [-1.23, 2.56, 44.92], [-12.26, 2.71, 44.19], [-0.25, -0.09, 42.1], [-11.28, 0.07, 41.37], [-3.26, 7.88, 41.28], [-10.36, -2.39, 40.8], [-13.49, 5.98, 40.52], [-1.8, 4.07, 39.76], [-2.64, 6.32, 39.14], [-10.39, -2.32, 38.38], [-13.51, 6.06, 38.1], [-1.18, 2.51, 37.62], [-12.59, 3.59, 37.53], [-11.96, 7.78, 36.8], [-11.61, 0.94, 34.71], [-3.2, 7.83, 33.99], [-0.58, 0.78, 33.94], [-2.27, 5.37, 33.41], [-10.82, -1.11, 33.19], [-13.14, 5.08, 32.36], [-2.31, 11.37, 31.77], [-2.28, 5.52, 30.98], [-10.85, -1.02, 30.77], [-12.52, 3.59, 30.15], [-12.29, 8.62, 30.14], [-1.51, 3.42, 29.48], [-6.8, 5.6, 49.48], [-6.13, 9.8, 48.76], [-3.58, 2.77, 48.68], [-5.24, 7.33, 48.17], [-6.04, 3.56, 47.91], [-4.42, 11.11, 47.16], [-2.94, 1.23, 46.53], [-5.25, 7.43, 45.76], [-6.05, 3.68, 45.5], [-7.71, 8.22, 45.01], [-5.12, 1.21, 44.92], [-4.49, 5.41, 44.19], [-4.14, -1.43, 42.1], [-3.5, 2.76, 41.37], [-7.14, 6.53, 41.28], [-2.58, 0.3, 40.8], [-5.72, 8.67, 40.52], [-5.69, 2.72, 39.76], [-6.53, 4.97, 39.14], [-2.61, 0.37, 38.38], [-5.74, 8.75, 38.1], [-5.07, 1.17, 37.62], [-4.82, 6.28, 37.53], [-4.18, 10.48, 36.8], [-3.83, 3.64, 34.71], [-7.09, 6.49, 33.99], [-4.49, -0.56, 33.92], [-6.16, 4.03, 33.41], [-3.04, 1.58, 33.21], [-5.37, 7.78, 32.37], [-6.25, 10.01, 31.74], [-6.18, 4.19, 31.01], [-3.03, 1.68, 30.81], [-4.76, 6.31, 30.17], [-4.52, 11.33, 30.13], [-5.36, 2.09, 29.57], [-10.69, 4.25, 49.48], [-10.02, 8.45, 48.76], [-7.47, 1.43, 48.68], [-9.12, 5.98, 48.17], [-9.93, 2.22, 47.91], [-8.31, 9.76, 47.16], [-6.83, -0.12, 46.53], [-9.13, 6.08, 45.76], [-9.94, 2.33, 45.5], [-11.59, 6.87, 45.01], [-9.01, -0.14, 44.92], [-8.38, 4.06, 44.19], [-8.02, -2.78, 42.1], [-7.39, 1.42, 41.37], [-11.03, 5.18, 41.28], [-6.47, -1.05, 40.8], [-9.6, 7.33, 40.52], [-9.57, 1.37, 39.76], [-10.41, 3.62, 39.14], [-6.5, -0.97, 38.38], [-9.63, 7.4, 38.1], [-8.96, -0.18, 37.62], [-8.71, 4.93, 37.53], [-8.07, 9.13, 36.8], [-7.72, 2.29, 34.71], [-10.98, 5.14, 33.99], [-8.37, -1.89, 33.95], [-10.05, 2.68, 33.4], [-6.95, 0.25, 33.19], [-9.25, 6.44, 32.37], [-10.13, 8.68, 31.77], [-10.06, 2.8, 30.99], [-6.99, 0.31, 30.78], [-8.64, 4.94, 30.19], [-8.44, 9.99, 30.11], [-9.28, 0.73, 29.46]], "relaxed_positions_A": [[-7.0, 1.35, 6.52], [-9.33, 2.7, 7.07], [-9.33, 0.0, 9.03], [-7.0, 1.35, 10.8], [-9.33, 2.69, 11.82], [-7.0, 1.35, 13.78], [-9.33, 2.69, 14.79], [-9.33, 0.0, 16.59], [-7.0, 1.35, 18.38], [-9.33, 2.69, 19.39], [-7.0, 1.35, 21.36], [-9.33, 2.7, 22.36], [-9.35, -0.01, 24.1], [-7.02, 1.3, 25.89], [-9.31, 2.67, 26.62], [-9.33, 5.39, 6.52], [-11.67, 6.74, 7.07], [-11.66, 4.04, 9.03], [-9.33, 5.39, 10.8], [-11.66, 6.73, 11.82], [-9.33, 5.39, 13.78], [-11.66, 6.73, 14.79], [-11.66, 4.04, 16.59], [-9.33, 5.39, 18.38], [-11.66, 6.73, 19.39], [-9.33, 5.39, 21.36], [-11.66, 6.74, 22.37], [-11.68, 4.06, 24.15], [-9.35, 5.39, 26.1], [-11.68, 6.76, 26.73], [-2.33, 1.35, 6.52], [-4.67, 2.7, 7.07], [-4.67, 0.0, 9.03], [-2.33, 1.35, 10.8], [-4.67, 2.69, 11.82], [-2.33, 1.35, 13.78], [-4.67, 2.69, 14.79], [-4.67, 0.0, 16.59], [-2.33, 1.35, 18.38], [-4.67, 2.69, 19.39], [-2.33, 1.35, 21.36], [-4.67, 2.69, 22.36], [-4.65, -0.04, 24.12], [-2.36, 1.3, 25.98], [-4.69, 2.66, 26.64], [-4.67, 5.39, 6.52], [-7.0, 6.74, 7.07], [-7.0, 4.04, 9.03], [-4.67, 5.39, 10.8], [-7.0, 6.73, 11.82], [-4.67, 5.39, 13.78], [-7.0, 6.73, 14.79], [-7.0, 4.04, 16.59], [-4.67, 5.39, 18.38], [-7.0, 6.73, 19.39], [-4.67, 5.39, 21.36], [-7.0, 6.74, 22.38], [-6.99, 4.05, 24.15], [-4.65, 5.38, 26.11], [-7.0, 6.73, 26.69], [-7.0, 9.43, 6.52], [-7.0, -1.34, 7.07], [-9.33, 8.08, 9.03], [-7.0, 9.43, 10.8], [-7.0, -1.35, 11.82], [-7.0, 9.43, 13.78], [-7.0, -1.35, 14.79], [-9.33, 8.08, 16.59], [-7.0, 9.43, 18.38], [-7.0, -1.35, 19.39], [-7.0, 9.43, 21.36], [-7.0, -1.36, 22.36], [-9.33, 8.1, 24.18], [-6.95, 9.44, 26.12], [-6.96, -1.35, 26.74], [-9.33, -2.69, 6.52], [-11.67, -1.34, 7.07], [-11.66, -4.04, 9.03], [-9.33, -2.69, 10.8], [-11.66, -1.35, 11.82], [-9.33, -2.69, 13.78], [-11.66, -1.35, 14.79], [0.0, 0.0, 16.59], [-9.33, -2.69, 18.38], [-11.66, -1.35, 19.39], [-9.33, -2.69, 21.36], [-11.67, -1.35, 22.36], [-2.34, 12.1, 24.16], [-9.32, -2.66, 26.11], [-11.71, -1.34, 26.6], [-11.67, 1.35, 6.52], [-2.34, 6.74, 7.07], [-2.33, 4.04, 9.03], [-11.66, 1.35, 10.8], [-2.33, 6.73, 11.82], [-11.66, 1.35, 13.78], [-2.33, 6.73, 14.79], [-2.33, 4.04, 16.59], [-11.66, 1.35, 18.38], [-2.33, 6.73, 19.39], [-11.66, 1.35, 21.36], [-2.34, 6.74, 22.37], [-2.35, 4.04, 24.14], [-11.69, 1.38, 26.01], [-2.32, 6.76, 26.74], [-2.33, 9.43, 6.52], [-4.67, 10.78, 7.07], [-4.67, 8.08, 9.03], [-2.33, 9.43, 10.8], [-4.67, 10.78, 11.82], [-2.33, 9.43, 13.78], [-4.67, 10.78, 14.79], [-4.67, 8.08, 16.59], [-2.33, 9.43, 18.38], [-4.67, 10.78, 19.39], [-2.33, 9.43, 21.36], [-4.66, 10.77, 22.35], [-4.65, 8.1, 24.18], [-2.36, 9.46, 26.15], [-4.66, 10.8, 26.96], [-2.91, 6.96, 49.47], [-2.25, 11.16, 48.75], [-11.36, 0.09, 48.67], [-13.01, 4.65, 48.16], [-2.15, 4.92, 47.9], [-12.2, 8.43, 47.14], [-10.72, -1.45, 46.52], [-13.02, 4.74, 45.75], [-2.16, 5.04, 45.49], [-3.82, 9.58, 45.0], [-1.23, 2.57, 44.91], [-12.26, 2.73, 44.18], [-0.25, -0.07, 42.09], [-11.28, 0.08, 41.36], [-3.26, 7.89, 41.26], [-10.36, -2.38, 40.79], [-13.49, 5.99, 40.51], [-1.8, 4.08, 39.75], [-2.64, 6.33, 39.13], [-10.39, -2.31, 38.37], [-13.52, 6.07, 38.09], [-1.18, 2.52, 37.61], [-12.6, 3.6, 37.52], [-11.96, 7.8, 36.79], [-11.61, 0.95, 34.7], [-3.2, 7.84, 33.98], [-0.58, 0.79, 33.95], [-2.28, 5.39, 33.4], [-10.84, -1.1, 33.19], [-13.14, 5.08, 32.35], [-2.32, 11.37, 31.78], [-2.28, 5.5, 30.98], [-10.85, -1.02, 30.77], [-12.51, 3.57, 30.17], [-12.29, 8.62, 30.16], [-1.51, 3.41, 29.48], [-6.8, 5.61, 49.47], [-6.13, 9.81, 48.75], [-3.58, 2.79, 48.67], [-5.24, 7.34, 48.16], [-6.04, 3.57, 47.9], [-4.42, 11.12, 47.14], [-2.94, 1.24, 46.52], [-5.25, 7.44, 45.75], [-6.05, 3.69, 45.49], [-7.71, 8.23, 45.0], [-5.12, 1.22, 44.91], [-4.49, 5.42, 44.18], [-4.14, -1.42, 42.09], [-3.5, 2.78, 41.36], [-7.15, 6.54, 41.26], [-2.59, 0.31, 40.79], [-5.72, 8.68, 40.51], [-5.69, 2.73, 39.75], [-6.53, 4.98, 39.13], [-2.61, 0.38, 38.37], [-5.74, 8.76, 38.09], [-5.07, 1.18, 37.61], [-4.82, 6.29, 37.52], [-4.19, 10.49, 36.79], [-3.84, 3.65, 34.7], [-7.09, 6.5, 33.98], [-4.49, -0.54, 33.92], [-6.16, 4.04, 33.41], [-3.04, 1.59, 33.21], [-5.37, 7.79, 32.36], [-6.25, 10.02, 31.76], [-6.17, 4.18, 31.0], [-3.03, 1.68, 30.81], [-4.75, 6.3, 30.19], [-4.51, 11.34, 30.16], [-5.35, 2.08, 29.57], [-10.69, 4.27, 49.47], [-10.02, 8.46, 48.75], [-7.47, 1.44, 48.67], [-9.13, 5.99, 48.16], [-9.93, 2.23, 47.9], [-8.31, 9.77, 47.14], [-6.83, -0.11, 46.52], [-9.14, 6.09, 45.75], [-9.94, 2.34, 45.49], [-11.6, 6.88, 45.0], [-9.01, -0.12, 44.91], [-8.38, 4.07, 44.18], [-8.03, -2.77, 42.09], [-7.39, 1.43, 41.36], [-11.03, 5.2, 41.26], [-6.47, -1.04, 40.79], [-9.61, 7.34, 40.51], [-9.58, 1.38, 39.75], [-10.42, 3.63, 39.13], [-6.5, -0.96, 38.37], [-9.63, 7.41, 38.09], [-8.96, -0.17, 37.61], [-8.71, 4.95, 37.52], [-8.07, 9.14, 36.79], [-7.72, 2.3, 34.7], [-10.98, 5.15, 33.98], [-8.37, -1.88, 33.93], [-10.05, 2.7, 33.4], [-6.95, 0.26, 33.18], [-9.25, 6.44, 32.36], [-10.13, 8.68, 31.78], [-10.05, 2.77, 30.98], [-6.99, 0.31, 30.76], [-8.63, 4.92, 30.2], [-8.43, 9.98, 30.13], [-9.28, 0.71, 29.45]], "largest_force_eV_per_A": 0.025}, "run_times": ["structure search with the learned potential PET-MAD and D3 (228 atoms): 352 s on 16 vCPUs (AMD EPYC).", "r²SCAN+rVV10 potentials and edges of a bulk crystal in our DFT code, 2 runs (5 to 12 atoms): 4 to 12 s each on 16 vCPUs (AMD EPYC, Intel Xeon).", "HSE06 band edges of a bulk crystal in our DFT code, 2 runs (5 to 12 atoms): 7 to 23 s each on 16 vCPUs (AMD EPYC, Intel Xeon).", "r²SCAN+rVV10 relaxation of a slab in our DFT code, 3 runs (108 to 228 atoms): 276 to 1,061 s each on 16 vCPUs (Intel Xeon).", "r²SCAN+rVV10 single point of a slab in our DFT code, 3 runs (108 to 228 atoms): 115 to 770 s each on 16 vCPUs (Intel Xeon)."]}